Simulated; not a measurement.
{"material": "P6₃/m Ti₃Se₄(10-10) on P-4m2 Ga₂AsP(100) [zincblende (110)]", "family": "metals on semiconductors and insulators", "design": {"substrate": "Ga2AsP", "film": "Ti3Se4", "fit": 1}, "method": "One abrupt interface between two stoichiometric slabs in vacuum, at 0 K, with the film strained to the substrate. Indices are on the axes of each space group's standard setting. Each crystal was relaxed beforehand in r²SCAN+rVV10 in VASP. The learned potential PET-MAD ranked its faces and endings, and with D3 chose the arrangement, and but for magnetic metals and some other magnets set the film's thinning and inner displacements and each slab's far face, which DFT holds as they are. r²SCAN+rVV10 in our DFT code (PAW, 480 eV, dipole correction) relaxed up to 6 Å on each side of the interface, and the same atoms of each slab alone, for up to three pairs of endings. The values are those of the pair with the highest work of separation less the cost of its two cuts, which is the potential's less what the bare slabs gain in DFT. Band edges are those of the unstrained bulk crystals in HSE06, plus any spin–orbit shift from r²SCAN in VASP, lined up by the atoms' potentials in each slab's middle, and followed to the interface along any field there.", "check_against_measurements": {"summary": "The barriers were compared with published measurements on 249 pairs, whatever face was measured and with a pair's two barriers related by its measured gap, and were 0.45 eV off for electrons and 0.53 for holes (root mean square), with the largest misses on wide gaps. Their differences between two substrates under one metal beat predicting none, though for electrons only narrowly without the gaps of over 5 eV, but those between two metals on one substrate didn't: they were 0.44 eV off against 0.38, though 70% of those measured at 0.2 eV or more had the right sign. The works were compared with those of 62 pairs, mostly from liquid drops on ceramics or glass and then raised by 28% (the median by which the solid metals' calculated surface energies exceed their liquids' measured surface tensions), and were 0.76 J/m² too high on average, most of all on nitrides, SiC and diamond, and their differences were worse than predicting none (1.04 against 0.54 J/m²). The dipole is unchecked. Where two metals' barriers were calculated to differ by 0.65 eV or more, the measured difference was typically a third of that, so a ranking of metals is the calculation's, and may not hold in real contacts. The 25 electron barriers that were calculated at 0.6 eV or less, with 1.5 eV or more for holes, were 0.5 eV too low on average. About a fifth of the library was added after this comparison: most of its magnets, ordered alloys and semimetals, every crystal of over 24 atoms, and those with Pr, Nd or a noble gas. Eleven electron barriers with those metals, seven of them Cr's, were then 0.77 eV off, or 0.43 without Cr on BN, which was 2.2 eV too low. Three more were stopped unfinished.", "properties": {"electron barrier": {"bar": "missed, with an error in a change of substrate of 0.63 eV, against a bar of 0.40 and 1.31 for predicting no change", "least_change_taken_as_resolved": "0.65 eV"}, "hole barrier": {"bar": "missed, with an error in a change of substrate of 0.80 eV, against a bar of 0.40 and 1.71 for predicting no change", "least_change_taken_as_resolved": "0.8 eV"}}, "failed": {"a barrier's change between two metals on one substrate": "an error of 0.44 eV, against a bar of 0.40 and 0.38 for predicting no change", "work of separation": "an error in a change of 1.04 J/m², against a bar of 0.45 and 0.54 for predicting no change"}}, "known_limit": "Against measurements of liquid metals on crystals with a gap, this method's works of separation did worse than predicting no change. They are those of ideal, clean faces, and can be many times the measured ones, above all on diamond, SiC and nitrides.", "warnings": ["Under this face, Ga₂AsP's ordered cell has planes with unlike shares of As and P, where a random alloy's are alike. So its bare levels and the values belong to this ordering and ending, and needn't be the alloy's.", "Ga₂AsP is a small ordered cell, which stands for a crystal whose mixed atoms are usually disordered. Its gap and band edges may differ from a random one's by a few tenths of an eV.", "Nothing tests how far the two crystals would react in time, or whether this interface could be grown. Other faces, endings or oxygen contents can give very different values."], "substrate": {"formula": "Ga2AsP", "space_group": "P-4m2", "lattice_lengths_A": [3.912, 3.912, 5.561], "face": "(100)", "cells_in_the_ending": 1, "outer_planes_before_relaxing": "GaP, GaAs at 2.0 Å", "on_the_relaxed_bare_face": "each element's outermost atom lies at a depth of 0.0 Å for P, 0.5 Å for Ga and 2.1 Å for As", "hse06_gap_eV": 1.76, "r2scan_rvv10_gap_without_spin_orbit_coupling_eV": 1.45, "spin_orbit_coupling_included": true, "bare_ionisation_energy_eV": 5.4, "bare_electron_affinity_eV": 3.64}, "film": {"formula": "Ti3Se4", "space_group": "P6_3/m", "lattice_lengths_A": [9.857, 9.857, 3.568], "face": "(10-10)", "cells_in_the_ending": 1, "outer_planes_before_relaxing": "Ti, Se at 0.7 Å, Se at 1.5 Å, Ti at 2.2 Å", "on_the_relaxed_bare_face": "each element's outermost atom lies at a depth of 0.0 Å for Ti and 0.3 Å for Se", "note": "The lattice lengths are the unstrained crystal's, and the bare levels the strained film's.", "bare_work_function_eV": 3.65}, "fit": "2 cells of Ti₃Se₄(10-10) on 3 of Ga₂AsP(100), with [0001] along [011], in 65.3 Å² and 128 atoms; the film is strained by −2.6% and −4.7% in the plane and +2.4% along its normal", "values": {"electron_barrier_eV": 0.97, "hole_barrier_eV": 0.79, "work_of_separation_J_per_m2": 1.12, "shortest_distance_across_A": 2.42, "interface_dipole_eV": -0.96}, "standard_errors": {}, "definitions": {"electron_barrier_eV": "The substrate's conduction edge less the Fermi level.", "hole_barrier_eV": "The Fermi level less the substrate's valence edge.", "work_of_separation_J_per_m2": "The energy to part the interface into two relaxed slabs, with the film still strained.", "shortest_distance_across_A": "The shortest distance between an atom of the substrate and one of the film.", "interface_dipole_eV": "How far joining raises the film's levels against the substrate's, from where a common vacuum level puts them."}, "search": ["the learned potential PET-MAD, with D3's dispersion, relaxed 96 placings of 6 pairs of endings, and has a work of separation of 1.17 J/m² for this one", "Ga₂AsP ends, before relaxing and in one cell of its face, in GaP, GaAs at 2.0 Å", "Ti₃Se₄ ends, before relaxing and in one cell of its face, in Ti, Se at 0.7 Å, Se at 1.5 Å, Ti at 2.2 Å", "Ga₂AsP's indices are on its ordered cell's axes, and its (100) is the (110) face of its parent zincblende"], "other_endings": ["in the same DFT with Ga₂AsP ending in GaAs, GaP at 2.0 Å, which ranks 0.14 J/m² behind: electron barrier 0.89 eV, hole barrier 0.87 eV, dipole −0.87 eV and work of separation 0.97 J/m², with a bare ionisation energy of 5.38 eV for Ga₂AsP and Ti–Ga nearest across (its joined cell's furthest atom, of Ga, moved 0.56 Å)", "in the same DFT with Ti₃Se₄ ending in Se₂, TiSe at 0.4 Å, Ti₂ at 1.7 Å, TiSe₂ at 3.0 Å, which ranks 0.79 J/m² behind: electron barrier 0.85 eV, hole barrier 0.91 eV, dipole +0.18 eV and work of separation 0.34 J/m², with a bare work function of 4.67 eV for Ti₃Se₄ and Ti–P nearest across (its joined cell's furthest atom, of Ga, moved 0.52 Å)"], "bonding": "shortest distance across 2.42 Å (Ti–P, the film's atom first); contacts within 1.17 times their covalent radii and 0.7 Å of both atoms' shortest: Ti–P 4.6 per nm² at 2.42–2.94 Å, Ti–Ga 3.1 per nm² at 2.68–2.94 Å", "structure": {"cell_A": [[3.912, 5.561, 0.0], [-7.824, 5.561, 0.0], [0.0, 0.0, 53.76]], "symbols": "Ga As Ga P Ga As Ga P Ga As Ga P Ga As Ga P Ga As Ga P Ga As Ga P Ga As Ga P Ga As Ga P Ga As Ga P Ga As Ga P Ga As Ga P Ga As Ga P Ga As Ga P Ga As Ga P Ga As Ga P Ga As Ga P Ga As Ga P Ga As Ga P Se Se Se Ti Ti Ti Ti Se Se Se Ti Se Se Ti Se Se Se Ti Ti Ti Ti Se Se Se Ti Se Se Ti Se Se Se Ti Ti Ti Ti Se Se Se Ti Se Se Ti Se Se Se Ti Ti Ti Ti Se Se Se Ti Se Se Ti", "substrate_atoms": 72, "positions_from_the_learned_potential_A": [[-5.87, 4.55, 7.82], [-3.91, 5.73, 7.08], [-3.91, 7.0, 9.2], [-1.95, 8.34, 9.35], [-1.95, 9.71, 11.3], [-3.91, 5.6, 11.24], [-3.91, 7.0, 13.23], [-1.96, 8.34, 13.23], [-1.96, 9.68, 15.18], [-3.91, 5.56, 15.18], [-3.91, 7.0, 17.14], [-1.96, 8.34, 17.14], [-1.96, 9.68, 19.1], [-3.91, 5.56, 19.1], [-3.91, 7.0, 21.05], [-1.96, 8.34, 21.05], [-1.96, 9.68, 23.01], [-3.91, 5.56, 23.01], [-3.92, 6.98, 24.98], [-1.96, 8.33, 24.93], [-1.92, 9.57, 26.93], [-3.96, 5.57, 27.01], [-3.88, 7.38, 28.64], [-1.93, 8.47, 28.98], [1.96, 4.55, 7.82], [0.0, 0.17, 7.08], [0.01, 1.43, 9.2], [-5.86, 8.34, 9.35], [1.96, 4.15, 11.3], [0.0, 0.04, 11.24], [0.0, 1.44, 13.23], [-5.87, 8.34, 13.23], [1.96, 4.12, 15.18], [0.0, 0.0, 15.18], [0.0, 1.44, 17.14], [-5.87, 8.34, 17.14], [1.96, 4.12, 19.1], [0.0, 0.0, 19.1], [0.0, 1.44, 21.05], [-5.87, 8.34, 21.05], [1.96, 4.12, 23.01], [0.0, 0.0, 23.01], [-0.0, 1.44, 24.95], [1.95, 2.78, 24.97], [1.89, 4.13, 26.93], [-3.89, 11.02, 26.87], [0.13, 1.68, 28.41], [1.91, 2.97, 29.04], [-1.96, 4.55, 7.82], [0.0, 5.73, 7.08], [0.01, 7.0, 9.2], [-1.95, 2.78, 9.35], [-1.95, 4.15, 11.3], [0.0, 5.6, 11.24], [0.0, 7.0, 13.23], [-1.96, 2.78, 13.23], [-1.96, 4.12, 15.18], [0.0, 5.56, 15.18], [0.0, 7.0, 17.14], [-1.96, 2.78, 17.14], [-1.96, 4.12, 19.1], [0.0, 5.56, 19.1], [0.0, 7.0, 21.05], [-1.96, 2.78, 21.05], [-1.96, 4.12, 23.01], [0.0, 5.56, 23.01], [-0.0, 7.01, 24.94], [-1.96, 2.79, 24.97], [-1.95, 4.2, 26.87], [-0.0, 5.62, 26.92], [-0.16, 6.83, 29.07], [-1.69, 2.98, 28.91], [-0.16, 0.27, 46.68], [0.34, 6.18, 46.64], [-2.52, 8.2, 46.18], [-3.99, 2.99, 45.83], [-4.41, 9.55, 45.05], [-1.68, 1.36, 44.99], [-2.02, 7.86, 43.64], [-3.44, 2.62, 43.46], [-6.5, 4.78, 43.42], [1.91, 5.07, 43.3], [-4.23, 9.42, 41.66], [-2.19, 7.98, 41.04], [-0.14, 0.26, 40.09], [-5.93, 4.38, 39.47], [-4.17, 3.14, 37.98], [-3.59, 8.97, 37.68], [1.23, 5.55, 37.45], [-0.23, 0.34, 37.42], [-0.65, 6.9, 36.29], [-5.6, 4.15, 36.11], [1.82, 5.14, 34.98], [-7.47, 5.49, 34.94], [-2.64, 2.05, 34.74], [-2.08, 7.9, 34.43], [-0.35, 6.63, 32.98], [1.7, 5.2, 32.26], [-4.14, 3.12, 31.59], [-2.21, 1.77, 30.93], [1.8, 3.05, 46.68], [-1.61, 3.4, 46.64], [-4.48, 5.42, 46.18], [-2.03, 5.77, 45.83], [-6.37, 6.77, 45.05], [0.28, 4.14, 44.99], [-3.98, 5.08, 43.64], [-1.48, 5.4, 43.46], [-4.54, 7.56, 43.42], [-0.05, 2.29, 43.3], [-6.18, 6.64, 41.66], [-4.15, 5.2, 41.04], [1.82, 3.04, 40.09], [-3.97, 7.16, 39.47], [-2.21, 5.92, 37.98], [-5.54, 6.19, 37.68], [-0.72, 2.77, 37.45], [1.73, 3.12, 37.42], [-2.61, 4.11, 36.29], [-3.64, 6.93, 36.12], [-0.13, 2.37, 34.99], [-5.51, 8.27, 34.94], [-0.69, 4.84, 34.75], [-4.02, 5.13, 34.43], [-2.24, 3.9, 32.99], [-0.22, 2.45, 32.3], [-2.03, 5.75, 31.29], [-0.04, 4.34, 30.66]], "relaxed_positions_A": [[-5.87, 4.55, 7.82], [-3.91, 5.73, 7.08], [-3.91, 7.0, 9.2], [-1.95, 8.34, 9.35], [-1.95, 9.71, 11.3], [-3.91, 5.6, 11.24], [-3.91, 7.0, 13.23], [-1.96, 8.34, 13.23], [-1.96, 9.68, 15.18], [-3.91, 5.56, 15.18], [-3.91, 7.0, 17.14], [-1.96, 8.34, 17.14], [-1.96, 9.68, 19.1], [-3.91, 5.56, 19.1], [-3.91, 7.0, 21.05], [-1.96, 8.34, 21.05], [-1.96, 9.68, 23.01], [-3.91, 5.56, 23.01], [-3.91, 6.98, 24.99], [-1.96, 8.33, 24.93], [-1.93, 9.58, 26.94], [-3.96, 5.58, 27.0], [-3.88, 7.41, 28.61], [-1.92, 8.48, 28.99], [1.96, 4.55, 7.82], [0.0, 0.17, 7.08], [0.01, 1.43, 9.2], [-5.86, 8.34, 9.35], [1.96, 4.15, 11.3], [0.0, 0.04, 11.24], [0.0, 1.44, 13.23], [-5.87, 8.34, 13.23], [1.96, 4.12, 15.18], [0.0, 0.0, 15.18], [0.0, 1.44, 17.14], [-5.87, 8.34, 17.14], [1.96, 4.12, 19.1], [0.0, 0.0, 19.1], [0.0, 1.44, 21.05], [-5.87, 8.34, 21.05], [1.96, 4.12, 23.01], [0.0, 0.0, 23.01], [-0.0, 1.45, 24.95], [1.96, 2.79, 24.97], [1.89, 4.15, 26.93], [-3.89, 11.04, 26.88], [0.15, 1.71, 28.41], [1.92, 3.0, 29.04], [-1.96, 4.55, 7.82], [0.0, 5.73, 7.08], [0.01, 7.0, 9.2], [-1.95, 2.78, 9.35], [-1.95, 4.15, 11.3], [0.0, 5.6, 11.24], [0.0, 7.0, 13.23], [-1.96, 2.78, 13.23], [-1.96, 4.12, 15.18], [0.0, 5.56, 15.18], [0.0, 7.0, 17.14], [-1.96, 2.78, 17.14], [-1.96, 4.12, 19.1], [0.0, 5.56, 19.1], [0.0, 7.0, 21.05], [-1.96, 2.78, 21.05], [-1.96, 4.12, 23.01], [0.0, 5.56, 23.01], [-0.0, 7.01, 24.94], [-1.97, 2.79, 24.97], [-1.95, 4.19, 26.88], [-0.02, 5.63, 26.92], [-0.19, 6.82, 29.08], [-1.67, 3.01, 28.94], [-0.13, 0.24, 46.75], [0.37, 6.15, 46.71], [-2.49, 8.18, 46.25], [-3.96, 2.97, 45.89], [-4.38, 9.53, 45.12], [-1.65, 1.33, 45.05], [-1.99, 7.83, 43.71], [-3.41, 2.59, 43.53], [-6.47, 4.75, 43.49], [1.93, 5.04, 43.36], [-4.2, 9.39, 41.73], [-2.16, 7.96, 41.11], [-0.11, 0.23, 40.16], [-5.9, 4.35, 39.54], [-4.14, 3.11, 38.05], [-3.56, 8.94, 37.75], [1.26, 5.52, 37.52], [-0.2, 0.31, 37.49], [-0.62, 6.87, 36.35], [-5.59, 4.14, 36.19], [1.81, 5.14, 35.02], [-7.47, 5.48, 35.0], [-2.64, 2.04, 34.77], [-2.07, 7.88, 34.5], [-0.36, 6.6, 33.01], [1.69, 5.2, 32.26], [-4.1, 3.09, 31.59], [-2.21, 1.74, 30.92], [1.83, 3.03, 46.75], [-1.59, 3.37, 46.71], [-4.45, 5.4, 46.25], [-2.0, 5.75, 45.89], [-6.34, 6.75, 45.12], [0.31, 4.12, 45.05], [-3.95, 5.05, 43.71], [-1.45, 5.37, 43.53], [-4.51, 7.53, 43.49], [-0.02, 2.26, 43.36], [-6.15, 6.61, 41.73], [-4.12, 5.18, 41.11], [1.85, 3.01, 40.16], [-3.94, 7.13, 39.54], [-2.19, 5.89, 38.05], [-5.51, 6.16, 37.75], [-0.69, 2.74, 37.52], [1.76, 3.09, 37.49], [-2.57, 4.07, 36.35], [-3.64, 6.92, 36.2], [-0.14, 2.35, 35.03], [-5.51, 8.27, 35.0], [-0.68, 4.83, 34.79], [-4.0, 5.11, 34.51], [-2.22, 3.9, 33.02], [-0.24, 2.44, 32.3], [-2.07, 5.77, 31.33], [-0.09, 4.36, 30.7]], "largest_force_eV_per_A": 0.065}, "run_times": ["structure search with the learned potential PET-MAD and D3 (128 atoms): 325 s on 16 vCPUs (AMD EPYC).", "r²SCAN+rVV10 potentials and edges of a bulk crystal in our DFT code (4 atoms): 7 s on 16 vCPUs (Intel Xeon).", "HSE06 band edges of a bulk crystal in our DFT code (4 atoms): 6 s on 16 vCPUs (AMD EPYC).", "r²SCAN+rVV10 relaxation of a slab in our DFT code, 7 runs (56 to 128 atoms): 53 to 943 s each on 16 vCPUs (AMD EPYC, Intel Xeon).", "r²SCAN+rVV10 single point of a slab in our DFT code, 3 runs (128 atoms): 212 to 298 s each on 60 vCPUs (Intel Xeon).", "r²SCAN+rVV10 single point of a slab in our DFT code, 4 runs (56 to 72 atoms): 103 to 135 s each on 16 vCPUs (AMD EPYC)."]}